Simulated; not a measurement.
{"formula": "Y4Rh7Sn6", "space_group": "Im-3m", "property": "Bader charges", "method": {"name": "r²SCAN, with Bader's analysis of the density", "program": "our DFT code", "known_error": "In our tests on over 100 crystals, our DFT code's and VASP's mean charges of an element differed by 0.01 e in the median, and by about 0.3 e at most, in perchlorates, where our DFT code's match a calculation with all the electrons."}, "notes": ["Sites are numbered by element in the order of the structure's list, and are given only where an element's atoms differ by 0.05 e or more.", "A Bader charge is not an oxidation state: in a salt it's usually smaller, and in an alloy it also counts how the atoms share the space.", "Our own script averages the atoms' charges, and gives any maximum of the density on a bond between two like atoms of a non-metal or metalloid to those atoms.", "Electrons between the atoms, as in an electride, count as an atom's unless the density has a maximum there.", "The values leave out spin–orbit coupling."], "values": {"mean_charges_e": {"Y": 1.74, "Rh": -0.95, "Sn": -0.05}, "charges_of_unlike_sites_e": {"Rh1": -0.89, "Rh2": -0.96}, "mean_basin_volumes_Å3": {"Y": 14.8, "Rh": 20.8, "Sn": 21.4}}, "structure": {"cell": {"a": 8.736}, "sites": [["Y", "8c", 0.25, 0.25, 0.25], ["Rh", "2a", 0, 0, 0], ["Rh", "12d", 0.25, 0, 0.5], ["Sn", "12e", 0.3176, 0, 0]], "relaxed_in": "r²SCAN", "starting_structure": "a guess, made by putting other elements into another crystal's structure, and relaxing or resizing it with learned potentials"}, "ground_state": {"method": "r²SCAN", "program": "our DFT code", "energy_above_hull_meV_per_atom": 0, "magnetic_order": "none"}, "run_times": {"this_property": ["Our DFT code, r²SCAN single point with Bader charges (17 atoms, 7×7×7 k-mesh): 36 s on 4 vCPUs (AMD EPYC)."]}}